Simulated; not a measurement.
{"material": "amorphous Si₆₄Sr₃₆ oxide", "family": "silicate, aluminate and oxynitride glasses", "design": {"Al": 0, "Mg": 0, "Sr": 36, "La": 0, "Y": 0, "Sc": 0, "Ta": 0, "Ti": 0, "nitrogen": 0}, "nominal_atomic_percent": {"Si": 24.24, "Sr": 13.64, "O": 62.12}, "method": "One small cell of this glass, which a learned potential quenched from the melt. r²SCAN in the DFT code relaxed the atoms without spin, in a cell whose volume the potential had set, and HSE06 was run on the result. A gap lies between a cell's highest filled and lowest empty levels at Γ, so tail and defect states count. The formation energy is from the elements' crystals and O₂ and N₂ molecules, with no correction. The quench is many orders of magnitude faster than any real melt's, and the glass has no hydrogen or pores, so a deposited film may be denser or lighter. This composition may crystallise or unmix when it is really melted.", "check_against_measurements": "None of these values has been checked against measurements.", "atoms_in_the_cell": {"O": 51, "Si": 20, "Sr": 11}, "shows_crystalline_order": false, "formation_energy_ev_per_atom": -3.072, "r2scan_gap_ev": 4.35, "hse06_gap_ev": 5.406, "relaxation": {"converged": true, "steps": 8, "energy_change_ev": -0.138, "largest_force_left_ev_per_angstrom": 0.035}, "structure_from_the_learned_potential": {"cubic_cell_side_angstrom": 10.723, "positions_angstrom": {"O": [[8.997, 6.926, 0.799], [2.073, 10.542, 2.124], [8.56, 3.002, 8.251], [5.127, 2.851, 1.135], [3.273, 7.545, 8.786], [5.352, 8.311, 10.25], [1.994, 8.945, 4.461], [9.384, 2.268, 0.007], [0.959, 8.93, 8.876], [2.495, 4.357, 7.875], [6.314, 0.955, 10.489], [2.856, 9.138, 0.07], [1.667, 7.842, 6.719], [9.967, 9.333, 0.087], [8.724, 4.513, 1.945], [7.824, 8.424, 9.64], [2.735, 4.043, 1.021], [3.58, 0.951, 0.192], [0.383, 3.63, 9.319], [4.68, 2.628, 9.21], [6.061, 9.101, 7.852], [3.665, 6.665, 0.53], [9.157, 6.305, 3.82], [3.841, 8.602, 2.714], [5.569, 1.993, 4.332], [8.812, 7.649, 6.092], [3.276, 2.511, 3.032], [9.395, 9.609, 3.781], [0.427, 4.667, 3.05], [9.574, 1.81, 2.968], [6.973, 5.882, 5.275], [1.133, 0.358, 10.377], [9.87, 10.697, 8.43], [8.934, 4.828, 10.022], [6.262, 6.469, 8.475], [0.001, 4.886, 7.034], [4.222, 8.491, 5.947], [3.361, 2.573, 5.642], [2.926, 6.395, 4.888], [3.632, 0.214, 4.193], [6.042, 10.633, 5.94], [8.037, 1.47, 5.241], [4.474, 4.869, 2.898], [3.866, 10.627, 7.519], [6.683, 5.55, 0.587], [6.938, 10.691, 3.374], [9.194, 3.762, 4.56], [7.775, 9.122, 1.539], [7.234, 8.085, 3.85], [0.993, 6.31, 8.965], [10.722, 1.68, 5.416]], "Si": [[3.933, 3.638, 1.996], [4.931, 9.715, 6.809], [9.45, 2.081, 4.537], [2.449, 10.596, 0.532], [2.769, 7.87, 5.485], [0.035, 10.067, 9.583], [6.376, 7.972, 8.988], [9.569, 4.82, 3.347], [2.929, 9.748, 3.323], [4.963, 1.796, 10.545], [3.907, 1.792, 4.362], [3.771, 7.932, 10.31], [9.462, 3.312, 9.528], [8.262, 5.459, 0.645], [1.7, 7.625, 8.338], [8.05, 7.008, 4.843], [0.994, 4.794, 8.281], [7.982, 9.394, 3.167], [6.634, 0.81, 4.743], [8.645, 8.443, 0.327]], "Sr": [[4.828, 4.893, 5.337], [4.57, 4.983, 9.68], [10.391, 9.624, 5.929], [7.622, 1.937, 1.588], [0.677, 2.568, 1.432], [2.728, 1.853, 8.054], [5.639, 7.106, 2.124], [8.345, 5.41, 7.391], [1.231, 3.85, 5.32], [7.583, 0.768, 8.355], [2.269, 6.268, 2.432]]}}, "structure_relaxed_by_dft": {"cubic_cell_side_angstrom": 10.723, "positions_angstrom": {"O": [[9.032, 6.915, 0.801], [2.079, 10.547, 2.167], [8.539, 3.033, 8.217], [5.092, 2.922, 1.096], [3.301, 7.567, 8.826], [5.366, 8.346, 10.241], [1.973, 8.976, 4.512], [9.306, 2.256, 10.688], [0.985, 8.927, 8.855], [2.449, 4.32, 7.838], [6.304, 0.985, 10.536], [2.858, 9.129, 0.121], [1.72, 7.775, 6.74], [9.976, 9.303, 0.057], [8.699, 4.524, 1.953], [7.838, 8.371, 9.625], [2.676, 4.066, 1.063], [3.572, 0.959, 0.232], [0.334, 3.661, 9.33], [4.657, 2.616, 9.212], [6.085, 9.068, 7.828], [3.703, 6.682, 0.56], [9.171, 6.291, 3.86], [3.833, 8.614, 2.779], [5.608, 1.928, 4.29], [8.794, 7.685, 6.087], [3.305, 2.473, 3.017], [9.45, 9.606, 3.723], [0.398, 4.646, 3.042], [9.548, 1.809, 2.941], [6.949, 5.911, 5.261], [1.134, 0.323, 10.415], [9.929, 0.006, 8.439], [8.86, 4.824, 10.026], [6.251, 6.454, 8.49], [10.693, 4.923, 7.04], [4.242, 8.43, 5.935], [3.442, 2.642, 5.616], [2.878, 6.407, 4.82], [3.607, 0.222, 4.263], [6.054, 10.539, 5.862], [8.058, 1.411, 5.227], [4.448, 4.866, 2.907], [3.9, 10.595, 7.463], [6.672, 5.607, 0.624], [6.987, 10.673, 3.322], [9.176, 3.745, 4.565], [7.807, 9.103, 1.507], [7.27, 8.095, 3.826], [1.033, 6.3, 8.978], [0.005, 1.685, 5.392]], "Si": [[3.892, 3.643, 2.007], [4.961, 9.665, 6.78], [9.449, 2.072, 4.517], [2.451, 10.588, 0.577], [2.77, 7.861, 5.479], [0.061, 10.048, 9.578], [6.372, 7.959, 8.987], [9.544, 4.808, 3.358], [2.926, 9.758, 3.374], [4.942, 1.801, 10.558], [3.947, 1.798, 4.356], [3.802, 7.949, 10.339], [9.417, 3.334, 9.514], [8.246, 5.476, 0.658], [1.741, 7.613, 8.355], [8.047, 7.023, 4.843], [0.972, 4.795, 8.275], [8.031, 9.385, 3.123], [6.67, 0.746, 4.707], [8.659, 8.413, 0.307]], "Sr": [[4.794, 4.971, 5.348], [4.63, 4.968, 9.763], [10.384, 9.63, 5.886], [7.569, 2.027, 1.625], [0.599, 2.589, 1.396], [2.777, 1.843, 7.962], [5.615, 7.096, 2.202], [8.347, 5.465, 7.389], [1.214, 3.887, 5.334], [7.638, 0.805, 8.475], [2.172, 6.273, 2.372]]}}, "run_times": ["a learned potential's quench at 7 K/ps in LAMMPS, 4 melts to a run, 4 runs (399 to 401 atoms): 2,567 to 3,447 s each on 4 vCPUs (AMD EPYC).", "a learned potential's quench of 6 small cells in LAMMPS (79 atoms): 168 s on 4 vCPUs (AMD EPYC).", "r²SCAN relaxation, 6 runs (79 to 82 atoms): 28 to 60 s each on 16 vCPUs (AMD EPYC, Intel Xeon).", "r²SCAN single point, 6 runs (79 to 82 atoms): 6 to 22 s each on 16 vCPUs (AMD EPYC, Intel Xeon).", "HSE06 single point, 6 runs (79 to 82 atoms): 13 to 33 s each on 16 vCPUs (AMD EPYC, Intel Xeon)."]}